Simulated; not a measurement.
{"material": "P6₃mc CdS(10-10) on I4₁/a BaWO₄(101)", "family": "junctions of semiconductors and insulators", "design": {"substrate": "BaWO4", "film": "CdS", "fit": 1}, "method": "One abrupt interface between two stoichiometric slabs in vacuum, at 0 K, with the film strained to the substrate. Indices are on the axes of each space group's standard setting. Each crystal was relaxed beforehand in r²SCAN+rVV10 in VASP. The learned potential PET-MAD ranked its faces and endings, and with D3 chose the arrangement, and but for magnetic metals and some other magnets set the film's thinning and inner displacements and each slab's far face, which DFT holds as they are. r²SCAN+rVV10 in our DFT code (PAW, 480 eV, dipole correction) relaxed up to 6 Å on each side of the interface, and the same atoms of each slab alone, for up to three pairs of endings. The values are those of the pair with the highest work of separation less the cost of its two cuts, which is the potential's less what the bare slabs gain in DFT. Band edges are those of the unstrained bulk crystals in HSE06, plus any spin–orbit shift from r²SCAN in VASP, lined up by the atoms' potentials in each slab's middle, and followed to the interface along any field there.", "check_against_measurements": {"summary": "The valence offsets were compared with published measurements on 103 pairs, whatever face was measured, and the conduction offsets on 40, many of them derived from measured gaps. They were 0.91 and 0.93 eV off (root mean square). Half of the valence offsets were within 0.38 eV, but 19 missed by over 1 eV, and the worst by 3.9 eV. Sorted afterwards, those with a face that is said to be made neutral by a partly filled plane, or with a warning of a field, did no better than predicting no change, and those with a gap of over 6 eV were about 1.2 eV off. The work and the dipole are unchecked. About a fifth of the library was added after this comparison: most of its magnets, ordered alloys and semimetals, every crystal of over 24 atoms, and those with Pr, Nd or a noble gas.", "properties": {"valence offset": {"bar": "missed, with a mean error in a change of 0.92 eV, against a bar of 0.35 and 1.76 for predicting no change", "least_change_taken_as_resolved": "0.95 eV"}, "conduction offset": {"bar": "missed, with a mean error in a change of 0.70 eV, against a bar of 0.35 and 1.42 for predicting no change", "least_change_taken_as_resolved": "0.95 eV"}}}, "known_limit": "Our DFT code often warns that a k-mesh, which is shifted off Γ, lacks the crystal's symmetry. For 107 bulk crystals with that warning, the HSE06 gaps were within 0.1 eV of VASP's. Its effect on the slabs is untested.", "warnings": ["Nothing tests whether the two crystals would react, or whether this interface could be grown. Other faces, endings or oxygen contents can give very different values."], "substrate": {"formula": "BaWO4", "space_group": "I4_1/a", "lattice_lengths_A": [5.609, 5.609, 12.56], "face": "(101)", "cells_in_the_ending": 1, "outer_planes_before_relaxing": "BaO, O at 0.5 Å, O at 1.0 Å, WO at 1.4 Å", "hse06_gap_eV": 6.22, "r2scan_rvv10_gap_without_spin_orbit_coupling_eV": 5.19, "spin_orbit_coupling_included": true, "bare_ionisation_energy_eV": 6.62, "bare_electron_affinity_eV": 0.41}, "film": {"formula": "CdS", "space_group": "P6_3mc", "lattice_lengths_A": [4.149, 4.149, 6.761], "face": "(10-10)", "cells_in_the_ending": 1, "outer_planes_before_relaxing": "CdS, CdS at 1.2 Å", "note": "The lattice lengths are the unstrained crystal's, and the bare levels the strained film's.", "hse06_gap_eV": 2.19, "r2scan_rvv10_gap_without_spin_orbit_coupling_eV": 1.59, "spin_orbit_coupling_included": true, "bare_ionisation_energy_eV": 6.72, "bare_electron_affinity_eV": 4.53}, "fit": "4 cells of CdS(10-10) on 3 of BaWO₄(101), with [2-42-3] along [1-3-1], in 115.7 Å² and 240 atoms; the film is strained by +1.7% and +1.4% in the plane and −1.8% along its normal", "values": {"valence_offset_eV": 1.62, "conduction_offset_eV": -2.41, "work_of_separation_J_per_m2": 0.55, "shortest_distance_across_A": 2.26, "interface_dipole_eV": 1.72, "alignment": "straddling (type I), with the lower conduction edge in CdS and the higher valence edge in CdS"}, "standard_errors": {}, "definitions": {"valence_offset_eV": "The film's valence edge less the substrate's.", "conduction_offset_eV": "The film's conduction edge less the substrate's.", "work_of_separation_J_per_m2": "The energy to part the interface into two relaxed slabs, with the film still strained.", "shortest_distance_across_A": "The shortest distance between an atom of the substrate and one of the film.", "interface_dipole_eV": "How far joining raises the film's levels against the substrate's, from where a common vacuum level puts them."}, "search": ["the learned potential PET-MAD, with D3's dispersion, relaxed 32 placings, and has a work of separation of 0.57 J/m² for this one", "BaWO₄ ends, before relaxing and in one cell of its face, in BaO, O at 0.5 Å, O at 1.0 Å, WO at 1.4 Å", "CdS ends, before relaxing and in one cell of its face, in CdS, CdS at 1.2 Å"], "other_endings": [], "bonding": "shortest distance across 2.26 Å (Cd–O, the film's atom first); contacts within 1.17 times their covalent radii and 0.7 Å of both atoms' shortest: Cd–O 2.6 per nm² at 2.26–2.33 Å, S–Ba 3.5 per nm² at 3.08–3.49 Å, Cd–Ba 1.7 per nm² at 3.69–3.78 Å", "structure": {"cell_A": [[8.414, 6.878, 0.0], [-8.414, 6.878, 0.0], [0.0, 0.0, 53.76]], "symbols": "Ba O O O W O O W O O O Ba Ba O O O W O O W O O O Ba Ba O O O W O O W O O O Ba Ba O O O W O O W O O O Ba Ba O O O W O O W O O O Ba Ba O O O W O O W O O O Ba Ba O O O W O O W O O O Ba Ba O O O W O O W O O O Ba Ba O O O W O O W O O O Ba Ba O O O W O O W O O O Ba Ba O O O W O O W O O O Ba Ba O O O W O O W O O O Ba Cd S Cd S Cd S Cd S Cd S Cd S Cd S Cd S Cd S Cd S Cd S Cd S Cd S Cd S Cd S Cd S Cd S Cd S Cd S Cd S Cd S Cd S Cd S Cd S Cd S Cd S Cd S Cd S Cd S Cd S Cd S Cd S Cd S Cd S Cd S Cd S Cd S Cd S Cd S Cd S Cd S Cd S Cd S Cd S Cd S Cd S Cd S Cd S", "substrate_atoms": 144, "positions_from_the_learned_potential_A": [[0.08, 8.66, 6.87], [-3.87, 6.6, 6.76], [0.62, 11.16, 7.09], [3.47, 9.98, 7.65], [0.04, 12.64, 7.86], [-1.36, 6.87, 8.13], [1.47, 8.56, 9.06], [2.8, 9.73, 9.27], [-3.53, 5.41, 9.44], [2.1, 11.19, 10.02], [-1.5, 9.12, 10.32], [0.0, 6.86, 10.54], [0.0, 10.91, 11.82], [1.51, 8.66, 12.04], [-7.7, 6.6, 12.33], [-4.89, 5.56, 12.79], [2.8, 8.04, 13.1], [-1.51, 9.24, 13.35], [1.51, 10.84, 14.13], [-5.61, 5.17, 14.38], [2.09, 7.65, 14.69], [-6.33, 6.61, 15.16], [-4.31, 4.55, 15.44], [0.0, 9.18, 15.66], [0.0, 13.19, 16.94], [1.51, 10.95, 17.16], [3.52, 8.88, 17.45], [0.72, 7.84, 17.91], [2.8, 10.33, 18.22], [-4.31, 4.65, 18.47], [-6.9, 6.25, 19.26], [0.0, 7.46, 19.5], [2.09, 9.94, 19.81], [-0.72, 8.9, 20.28], [-4.31, 6.84, 20.56], [0.0, 11.47, 20.78], [2.77, 8.63, 22.03], [-6.91, 6.41, 22.25], [-4.93, 4.35, 22.56], [0.73, 10.1, 23.18], [-5.66, 5.78, 23.37], [1.31, 6.95, 23.62], [-1.37, 8.65, 24.47], [-0.05, 9.81, 24.75], [-6.5, 5.44, 24.88], [-0.8, 11.27, 25.39], [1.04, 9.1, 26.01], [-2.79, 6.81, 25.77], [-5.53, 8.66, 6.87], [7.35, 6.6, 6.76], [3.43, 4.28, 7.09], [-2.14, 9.98, 7.65], [2.85, 5.77, 7.86], [-6.97, 6.87, 8.13], [-4.14, 8.56, 9.06], [-2.81, 9.73, 9.27], [-0.73, 12.29, 9.44], [4.91, 4.32, 10.02], [1.31, 2.25, 10.32], [-5.6, 6.86, 10.54], [2.8, 4.03, 11.82], [-4.1, 8.66, 12.04], [3.52, 6.6, 12.33], [6.33, 5.56, 12.79], [-2.8, 8.04, 13.1], [1.3, 2.37, 13.35], [4.31, 3.97, 14.13], [5.61, 5.17, 14.38], [-3.52, 7.65, 14.69], [4.89, 6.61, 15.16], [-1.51, 11.43, 15.44], [2.8, 2.3, 15.66], [2.8, 6.31, 16.94], [4.31, 4.07, 17.16], [-2.09, 8.88, 17.45], [-4.89, 7.84, 17.91], [-2.8, 10.33, 18.22], [-1.51, 11.53, 18.47], [4.31, 6.25, 19.26], [-5.61, 7.46, 19.5], [-3.52, 9.94, 19.81], [2.09, 2.02, 20.28], [6.9, 6.84, 20.56], [2.8, 4.59, 20.78], [-2.83, 8.61, 22.06], [4.31, 6.42, 22.18], [-2.12, 11.21, 22.5], [3.5, 3.14, 23.16], [5.59, 5.79, 23.26], [-4.4, 7.03, 23.67], [1.5, 1.69, 24.7], [2.88, 2.83, 24.81], [4.82, 5.43, 24.79], [2.21, 4.3, 25.47], [-4.24, 9.15, 25.97], [8.18, 6.92, 25.88], [5.69, 8.66, 6.87], [1.74, 6.6, 6.76], [-2.18, 4.28, 7.09], [0.66, 3.11, 7.65], [-2.76, 5.77, 7.86], [4.25, 6.87, 8.13], [-1.34, 1.68, 9.06], [-0.0, 2.86, 9.27], [2.08, 5.41, 9.44], [-0.7, 4.32, 10.02], [4.11, 9.12, 10.32], [5.61, 6.86, 10.54], [-2.8, 4.03, 11.82], [-1.3, 1.78, 12.04], [-2.09, 6.6, 12.33], [0.72, 5.56, 12.79], [0.0, 1.16, 13.1], [4.1, 9.24, 13.35], [-1.3, 3.97, 14.13], [0.0, 5.17, 14.38], [-0.72, 0.78, 14.69], [-0.72, 6.61, 15.16], [1.3, 4.55, 15.44], [-2.8, 2.3, 15.66], [-2.8, 6.31, 16.94], [-1.3, 4.07, 17.16], [0.72, 2.01, 17.45], [6.33, 7.84, 17.91], [0.0, 3.45, 18.22], [1.3, 4.65, 18.47], [-1.3, 6.25, 19.26], [5.61, 7.46, 19.5], [-0.72, 3.06, 19.81], [4.89, 8.9, 20.28], [1.3, 6.84, 20.56], [-2.8, 4.59, 20.78], [0.03, 1.75, 22.1], [-1.32, 6.38, 22.31], [0.7, 4.31, 22.55], [-2.09, 3.13, 23.18], [0.0, 5.75, 23.35], [6.87, 7.01, 23.6], [4.03, 8.66, 24.39], [-3.04, 2.92, 24.68], [-0.7, 5.39, 24.92], [-3.7, 4.46, 25.19], [-2.14, 2.24, 26.09], [2.78, 6.82, 25.86], [-7.39, 6.63, 46.3], [1.02, 8.94, 47.0], [3.12, 9.65, 45.83], [-5.29, 5.39, 45.73], [7.33, 6.23, 43.31], [-1.09, 8.79, 43.37], [1.02, 9.63, 42.22], [1.02, 12.19, 42.24], [-7.4, 6.19, 39.85], [1.02, 8.75, 39.83], [3.12, 9.63, 38.69], [-5.3, 5.31, 38.71], [7.33, 6.19, 36.32], [-1.09, 8.75, 36.3], [1.02, 9.63, 35.16], [1.02, 12.19, 35.18], [-7.4, 6.19, 32.79], [1.02, 8.75, 32.77], [3.12, 9.62, 31.56], [-5.3, 5.3, 31.73], [7.27, 6.04, 29.43], [-1.26, 8.9, 29.03], [1.0, 9.77, 28.18], [0.99, 12.25, 28.29], [-3.19, 6.63, 46.3], [5.22, 8.94, 47.0], [-1.09, 2.77, 45.83], [-1.09, 5.39, 45.73], [-5.29, 6.23, 43.31], [3.12, 8.79, 43.37], [-3.19, 2.75, 42.22], [-3.19, 5.31, 42.24], [-3.19, 6.19, 39.85], [5.22, 8.75, 39.83], [-1.09, 2.75, 38.69], [-1.09, 5.31, 38.71], [-5.3, 6.19, 36.32], [3.12, 8.75, 36.3], [-3.19, 2.75, 35.16], [-3.19, 5.31, 35.18], [-3.19, 6.19, 32.79], [5.22, 8.75, 32.77], [-1.1, 2.74, 31.64], [-1.08, 5.3, 31.73], [-5.33, 6.19, 29.35], [3.2, 8.81, 29.1], [-2.98, 2.87, 28.18], [-3.17, 5.33, 28.43], [5.23, 6.63, 46.3], [-3.19, 8.94, 47.0], [-1.09, 9.65, 45.83], [-1.09, 12.26, 45.73], [3.12, 6.23, 43.31], [-5.29, 8.79, 43.37], [-3.19, 9.63, 42.22], [5.22, 5.31, 42.24], [5.22, 6.19, 39.85], [-3.19, 8.75, 39.83], [-1.09, 9.63, 38.69], [-1.09, 12.19, 38.71], [3.12, 6.19, 36.32], [-5.3, 8.75, 36.3], [-3.19, 9.63, 35.16], [5.22, 5.31, 35.18], [5.22, 6.19, 32.79], [-3.19, 8.75, 32.77], [-1.1, 9.55, 31.53], [-1.1, 12.11, 31.78], [3.2, 6.24, 29.45], [-5.27, 8.81, 29.21], [-3.41, 10.04, 27.92], [5.21, 5.63, 28.03], [1.02, 6.63, 46.3], [1.02, 2.07, 47.0], [3.12, 2.77, 45.83], [3.12, 5.39, 45.73], [-1.09, 6.23, 43.31], [-1.09, 1.91, 43.37], [1.02, 2.75, 42.22], [1.02, 5.31, 42.24], [1.02, 6.19, 39.85], [1.02, 1.87, 39.83], [3.12, 2.75, 38.69], [3.12, 5.31, 38.71], [-1.09, 6.19, 36.32], [-1.09, 1.87, 36.3], [1.02, 2.75, 35.16], [1.02, 5.31, 35.18], [1.02, 6.19, 32.79], [1.02, 1.87, 32.77], [3.14, 2.7, 31.63], [3.12, 5.27, 31.75], [-1.1, 6.34, 29.41], [-0.95, 1.81, 29.26], [1.05, 3.22, 28.71], [1.02, 5.6, 28.28]], "relaxed_positions_A": [[0.08, 8.66, 6.87], [-3.87, 6.6, 6.76], [0.62, 11.16, 7.09], [3.47, 9.98, 7.65], [0.04, 12.64, 7.86], [-1.36, 6.87, 8.13], [1.47, 8.56, 9.06], [2.8, 9.73, 9.27], [-3.53, 5.41, 9.44], [2.1, 11.19, 10.02], [-1.5, 9.12, 10.32], [0.0, 6.86, 10.54], [0.0, 10.91, 11.82], [1.51, 8.66, 12.04], [-7.7, 6.6, 12.33], [-4.89, 5.56, 12.79], [2.8, 8.04, 13.1], [-1.51, 9.24, 13.35], [1.51, 10.84, 14.13], [-5.61, 5.17, 14.38], [2.09, 7.65, 14.69], [-6.33, 6.61, 15.16], [-4.31, 4.55, 15.44], [0.0, 9.18, 15.66], [0.0, 13.19, 16.94], [1.51, 10.95, 17.16], [3.52, 8.88, 17.45], [0.72, 7.84, 17.91], [2.8, 10.33, 18.22], [-4.31, 4.65, 18.47], [-6.9, 6.25, 19.26], [0.0, 7.46, 19.5], [2.09, 9.94, 19.81], [-0.72, 8.9, 20.28], [-4.31, 6.84, 20.56], [0.0, 11.47, 20.78], [2.76, 8.63, 22.03], [-6.91, 6.41, 22.25], [-4.93, 4.35, 22.54], [0.73, 10.1, 23.13], [-5.66, 5.77, 23.35], [1.29, 6.96, 23.62], [-1.36, 8.62, 24.43], [-0.05, 9.79, 24.7], [-6.5, 5.4, 24.86], [-0.81, 11.24, 25.35], [1.06, 9.1, 25.96], [-2.79, 6.82, 25.73], [-5.53, 8.66, 6.87], [7.35, 6.6, 6.76], [3.43, 4.28, 7.09], [-2.14, 9.98, 7.65], [2.85, 5.77, 7.86], [-6.97, 6.87, 8.13], [-4.14, 8.56, 9.06], [-2.81, 9.73, 9.27], [-0.73, 12.29, 9.44], [4.91, 4.32, 10.02], [1.31, 2.25, 10.32], [-5.6, 6.86, 10.54], [2.8, 4.03, 11.82], [-4.1, 8.66, 12.04], [3.52, 6.6, 12.33], [6.33, 5.56, 12.79], [-2.8, 8.04, 13.1], [1.3, 2.37, 13.35], [4.31, 3.97, 14.13], [5.61, 5.17, 14.38], [-3.52, 7.65, 14.69], [4.89, 6.61, 15.16], [-1.51, 11.43, 15.44], [2.8, 2.3, 15.66], [2.8, 6.31, 16.94], [4.31, 4.07, 17.16], [-2.09, 8.88, 17.45], [-4.89, 7.84, 17.91], [-2.8, 10.33, 18.22], [-1.51, 11.53, 18.47], [4.31, 6.25, 19.26], [-5.61, 7.46, 19.5], [-3.52, 9.94, 19.81], [2.09, 2.02, 20.28], [6.9, 6.84, 20.56], [2.8, 4.59, 20.78], [-2.82, 8.62, 22.06], [4.31, 6.42, 22.18], [-2.12, 11.21, 22.49], [3.5, 3.14, 23.14], [5.58, 5.78, 23.25], [-4.4, 7.02, 23.66], [1.52, 1.68, 24.69], [2.88, 2.84, 24.79], [4.8, 5.41, 24.78], [2.19, 4.31, 25.43], [-4.24, 9.16, 25.95], [8.2, 6.87, 25.83], [5.69, 8.66, 6.87], [1.74, 6.6, 6.76], [-2.18, 4.28, 7.09], [0.66, 3.11, 7.65], [-2.76, 5.77, 7.86], [4.25, 6.87, 8.13], [-1.34, 1.68, 9.06], [-0.0, 2.86, 9.27], [2.08, 5.41, 9.44], [-0.7, 4.32, 10.02], [4.11, 9.12, 10.32], [5.61, 6.86, 10.54], [-2.8, 4.03, 11.82], [-1.3, 1.78, 12.04], [-2.09, 6.6, 12.33], [0.72, 5.56, 12.79], [0.0, 1.16, 13.1], [4.1, 9.24, 13.35], [-1.3, 3.97, 14.13], [0.0, 5.17, 14.38], [-0.72, 0.78, 14.69], [-0.72, 6.61, 15.16], [1.3, 4.55, 15.44], [-2.8, 2.3, 15.66], [-2.8, 6.31, 16.94], [-1.3, 4.07, 17.16], [0.72, 2.01, 17.45], [6.33, 7.84, 17.91], [0.0, 3.45, 18.22], [1.3, 4.65, 18.47], [-1.3, 6.25, 19.26], [5.61, 7.46, 19.5], [-0.72, 3.06, 19.81], [4.89, 8.9, 20.28], [1.3, 6.84, 20.56], [-2.8, 4.59, 20.78], [0.02, 1.75, 22.09], [-1.32, 6.37, 22.31], [0.7, 4.31, 22.55], [-2.08, 3.13, 23.16], [-0.0, 5.75, 23.34], [6.86, 7.01, 23.59], [4.05, 8.66, 24.38], [-3.02, 2.93, 24.66], [-0.72, 5.37, 24.91], [-3.71, 4.46, 25.16], [-2.1, 2.26, 26.06], [2.77, 6.83, 25.82], [-7.39, 6.65, 46.29], [1.02, 8.96, 46.99], [3.13, 9.67, 45.81], [-5.28, 5.4, 45.72], [7.33, 6.25, 43.29], [-1.08, 8.81, 43.36], [1.02, 9.65, 42.2], [1.02, 12.21, 42.22], [-7.39, 6.21, 39.83], [1.02, 8.77, 39.81], [3.13, 9.65, 38.67], [-5.29, 5.33, 38.69], [7.33, 6.21, 36.3], [-1.08, 8.77, 36.29], [1.02, 9.65, 35.14], [1.02, 12.21, 35.16], [-7.39, 6.21, 32.78], [1.02, 8.77, 32.76], [3.13, 9.64, 31.54], [-5.29, 5.31, 31.71], [7.28, 6.06, 29.4], [-1.25, 8.91, 29.0], [1.02, 9.78, 28.11], [1.0, 12.26, 28.27], [-3.18, 6.65, 46.29], [5.23, 8.96, 46.99], [-1.08, 2.79, 45.81], [-1.08, 5.4, 45.72], [-5.29, 6.25, 43.29], [3.13, 8.81, 43.36], [-3.18, 2.77, 42.2], [-3.18, 5.33, 42.22], [-3.18, 6.21, 39.83], [5.23, 8.77, 39.81], [-1.08, 2.77, 38.67], [-1.08, 5.33, 38.69], [-5.29, 6.21, 36.3], [3.13, 8.77, 36.29], [-3.18, 2.77, 35.14], [-3.18, 5.33, 35.16], [-3.18, 6.21, 32.78], [5.23, 8.77, 32.76], [-1.09, 2.77, 31.63], [-1.07, 5.32, 31.71], [-5.32, 6.21, 29.33], [3.2, 8.82, 29.07], [-2.96, 2.87, 28.15], [-3.16, 5.33, 28.4], [5.23, 6.65, 46.29], [-3.18, 8.96, 46.99], [-1.08, 9.67, 45.81], [-1.08, 12.28, 45.72], [3.13, 6.25, 43.29], [-5.29, 8.81, 43.36], [-3.18, 9.65, 42.2], [5.23, 5.33, 42.22], [5.23, 6.21, 39.83], [-3.18, 8.77, 39.81], [-1.08, 9.65, 38.67], [-1.08, 12.21, 38.69], [3.13, 6.21, 36.3], [-5.29, 8.77, 36.29], [-3.18, 9.65, 35.14], [5.23, 5.33, 35.16], [5.23, 6.21, 32.78], [-3.18, 8.77, 32.76], [-1.09, 9.57, 31.51], [-1.09, 12.12, 31.76], [3.21, 6.26, 29.44], [-5.27, 8.82, 29.17], [-3.38, 10.05, 27.89], [5.22, 5.65, 28.01], [1.03, 6.65, 46.29], [1.02, 2.08, 46.99], [3.13, 2.79, 45.81], [3.13, 5.4, 45.72], [-1.08, 6.25, 43.29], [-1.08, 1.93, 43.36], [1.02, 2.77, 42.2], [1.02, 5.33, 42.22], [1.02, 6.21, 39.83], [1.02, 1.89, 39.81], [3.13, 2.77, 38.67], [3.13, 5.33, 38.69], [-1.08, 6.21, 36.3], [-1.08, 1.89, 36.29], [1.02, 2.77, 35.14], [1.02, 5.33, 35.16], [1.02, 6.21, 32.78], [1.02, 1.89, 32.76], [3.15, 2.72, 31.61], [3.13, 5.28, 31.73], [-1.1, 6.36, 29.38], [-0.94, 1.82, 29.24], [1.05, 3.22, 28.64], [1.03, 5.61, 28.26]], "largest_force_eV_per_A": 0.049}, "run_times": ["structure search with the learned potential PET-MAD and D3 (240 atoms): 665 s on 16 vCPUs (AMD EPYC).", "r²SCAN+rVV10 potentials and edges of a bulk crystal in our DFT code, 2 runs (4 to 12 atoms): 5 to 6 s each on 16 vCPUs (AMD EPYC, Intel Xeon).", "HSE06 band edges of a bulk crystal in our DFT code, 2 runs (4 to 12 atoms): 23 to 25 s each on 16 vCPUs (Intel Xeon).", "r²SCAN+rVV10 relaxation of a slab in our DFT code, 3 runs (96 to 240 atoms): 109 to 701 s each on 16 vCPUs (AMD EPYC, Intel Xeon).", "r²SCAN+rVV10 single point of a slab in our DFT code, 3 runs (96 to 240 atoms): 35 to 296 s each on 16 vCPUs (AMD EPYC, Intel Xeon)."]}